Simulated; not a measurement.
{"title": "Ordered monolayers of R–C≡CH (R = octyl) on bare Ni(111)", "method": "Plane-wave PAW DFT in VASP 6.6.1, at 0 K with no vibrations. rev-vdW-DF2 relaxed the structures, and r²SCAN+rVV10, optB88-vdW and BEEF-vdW are single points on those. The three vdW-DFs use VASP's recommended PAW datasets at 500 eV, and r²SCAN+rVV10 harder ones at 600 eV. The single points have real-space projectors, a dipole correction and on a metal a finer mesh of k-points than the relaxations. Smearing is Gaussian, of 0.15 eV on a metal and otherwise 0.03, and energies are extrapolated to none. At each density, rigid molecules with extended chains were packed from random starts, the learned potential PET-MAD-S with D3 relaxed and varied the best of those, and DFT relaxed the lowest few. The free molecule is the lowest of up to four conformers, with its chain extended. The face is a ferromagnet, with collinear spins.", "known_errors": "This kind of calculation missed our marks against measured monolayers, each of which was compared at its measured density, or else at the one with the lowest energy per molecule. For 33 layers the change of work function was off by 0.5 to 0.6 eV (69 to 87%, by the functional), mostly too negative, which is about as poor as guessing one value. Only 8 of those were measured from a clean face, and there rev-vdW-DF2 was off by 0.4 eV (56%). The tilts of 22 were off by 23° (109%), mostly too large. The thicknesses of 13 were off by 18%, and the densities of 18 by 19%, both mostly too small. The energies are unchecked. A second, harder search of 55 random layers found a packing over 0.1 eV lower for 3 of them, by up to 0.3 eV (16%). It moved their changes of work function, which depend strongly on the packing, by about 0.14 eV (12%) on average, and by up to 1.6 eV. Finer k-points moved 16 layers' energies by at most 0.02 eV (0.3% on average). The layer is a perfect crystal with at most three molecules in its cell, on a flat face. So small a cell can space the heads unevenly, which overstates a layer's crowding. A real layer has disordered chains, domains and pinholes, and may rebuild the face, as thiolates do on Cu, Ag and Au by binding adatoms. The search started from the stated form of the head, with acidic protons free to move, so another form may be lower. No barrier to forming the layer, or to its falling apart, was calculated. The energies leave out the entropy that a gas loses on binding, and any solvent, so they don't by themselves say which density forms. ", "face": {"name": "bare Ni(111)", "made": "The slab was cut from the bulk crystal, with 4 atomic layers. The lowest 2 are held at the bulk's places. It keeps the lattice constants of r²SCAN+rVV10, and was relaxed again in each layer's own cell."}, "molecule": {"formula": "C₁₀H₁₈", "smiles": "C#CCCCCCCCC", "R": "octyl"}, "equation": "R–C≡CH → RCC* + ½ H₂", "notation": "* marks what is on the face, and a negative energy is downhill from the clean face and the gas. A tilt is from the face's normal, and the thickness runs from the clean face's highest atom to each molecule's highest, both other than H, and is averaged over the cell's molecules. The change of work function is that of the vacuum level over the face, against that under the slab. The change of moment is the whole cell's spin less the clean slab's, and is uncertain by about 0.2 μB, a third of a thiolate's.", "layers": [{"molecules_per_nm²": 5.5, "area_per_molecule_Å²": 18.2, "molecules_in_the_cell": 2, "k_points": "5×10, and 4×7 in r²SCAN+rVV10", "energy_of_the_equation_per_molecule_eV": {"rev-vdW-DF2": -2.42, "r²SCAN+rVV10": -2.57, "optB88-vdW": -2.54, "BEEF-vdW": -1.59}, "energy_per_area_in_rev-vdW-DF2_eV_per_nm²": -13.3, "change_of_work_function_eV": {"rev-vdW-DF2": -1.53, "r²SCAN+rVV10": -1.28, "optB88-vdW": -1.47, "BEEF-vdW": -1.32}, "change_of_moment_per_molecule_μB": {"rev-vdW-DF2": -1.2, "r²SCAN+rVV10": -1.1, "optB88-vdW": -1.2, "BEEF-vdW": -1.0}, "work_function_of_the_clean_slab_eV": {"rev-vdW-DF2": 5.38, "r²SCAN+rVV10": 5.02, "optB88-vdW": 5.39, "BEEF-vdW": 5.28}, "tilt_of_each_tail_degrees": [21, 22], "thickness_Å": 11.2, "gauche_bonds_within_the_cell's_tails": 0, "each_molecule's_bonds_to_the_face_Å": ["C–Ni 1.85, C–Ni 1.86, C–Ni 1.94, C–Ni 1.98, C–Ni 2.02", "C–Ni 1.83, C–Ni 1.92, C–Ni 1.92, C–Ni 2.05, C–Ni 2.09, C–Ni 2.12"], "packings_relaxed_with_the_potential": 80, "DFT's_other_packings_above_it_eV_per_molecule": [0.09, 0.11]}, {"molecules_per_nm²": 4.81, "area_per_molecule_Å²": 20.8, "molecules_in_the_cell": 1, "k_points": "8×10, and 6×7 in r²SCAN+rVV10", "energy_of_the_equation_per_molecule_eV": {"rev-vdW-DF2": -2.47, "r²SCAN+rVV10": -2.6, "optB88-vdW": -2.54, "BEEF-vdW": -1.74}, "energy_per_area_in_rev-vdW-DF2_eV_per_nm²": -11.9, "change_of_work_function_eV": {"rev-vdW-DF2": -1.51, "r²SCAN+rVV10": -1.27, "optB88-vdW": -1.45, "BEEF-vdW": -1.31}, "change_of_moment_per_molecule_μB": {"rev-vdW-DF2": -1.4, "r²SCAN+rVV10": -1.0, "optB88-vdW": -1.4, "BEEF-vdW": -1.1}, "work_function_of_the_clean_slab_eV": {"rev-vdW-DF2": 5.36, "r²SCAN+rVV10": 5.0, "optB88-vdW": 5.38, "BEEF-vdW": 5.27}, "tilt_of_each_tail_degrees": [24], "thickness_Å": 10.9, "gauche_bonds_within_the_cell's_tails": 0, "each_molecule's_bonds_to_the_face_Å": ["C–Ni 1.82, C–Ni 1.92, C–Ni 1.92, C–Ni 2.05, C–Ni 2.08, C–Ni 2.09"], "packings_relaxed_with_the_potential": 55, "DFT's_other_packings_above_it_eV_per_molecule": [0.02, 0.06]}, {"molecules_per_nm²": 3.85, "area_per_molecule_Å²": 26.0, "molecules_in_the_cell": 1, "k_points": "7×10, and 5×8 in r²SCAN+rVV10", "energy_of_the_equation_per_molecule_eV": {"rev-vdW-DF2": -2.48, "r²SCAN+rVV10": -2.56, "optB88-vdW": -2.6, "BEEF-vdW": -1.64}, "energy_per_area_in_rev-vdW-DF2_eV_per_nm²": -9.5, "change_of_work_function_eV": {"rev-vdW-DF2": -1.42, "r²SCAN+rVV10": -1.29, "optB88-vdW": -1.39, "BEEF-vdW": -1.26}, "change_of_moment_per_molecule_μB": {"rev-vdW-DF2": -1.3, "r²SCAN+rVV10": -1.1, "optB88-vdW": -1.3, "BEEF-vdW": -1.2}, "work_function_of_the_clean_slab_eV": {"rev-vdW-DF2": 5.37, "r²SCAN+rVV10": 5.03, "optB88-vdW": 5.39, "BEEF-vdW": 5.28}, "tilt_of_each_tail_degrees": [50], "thickness_Å": 8.3, "gauche_bonds_within_the_cell's_tails": 0, "each_molecule's_bonds_to_the_face_Å": ["C–Ni 1.85, C–Ni 1.86, C–Ni 1.92, C–Ni 1.98, C–Ni 2.03"], "packings_relaxed_with_the_potential": 56, "DFT's_other_packings_above_it_eV_per_molecule": [0.03, 0.08]}], "between_the_densities": {"molecules_per_nm²_with_the_lowest_energy_per_molecule": {"rev-vdW-DF2": 3.85, "r²SCAN+rVV10": 4.81, "optB88-vdW": 3.85, "BEEF-vdW": 4.81}, "one_density_is_within_0.05_eV_of_the_lowest_in_every_method": false, "energy_of_each_added_molecule_eV": {"from 3.85 to 4.81 per nm²": {"rev-vdW-DF2": -2.4, "r²SCAN+rVV10": -2.8, "optB88-vdW": -2.3, "BEEF-vdW": -2.1}, "from 4.81 to 5.50 per nm²": {"rev-vdW-DF2": -2.0, "r²SCAN+rVV10": -2.4, "optB88-vdW": -2.5, "BEEF-vdW": -0.5}}, "note": "An added molecule's energy is a small difference between two layers, which magnifies their errors several times."}, "structure_of_one_layer": {"molecules_per_nm²": 4.81, "cell_Å": [[-4.901, 0.0, 0.0], [0.0, -4.244, 0.0], [0.0, 0.0, 36.0]], "atoms_Å": ["Ni -2.45 -2.83 1.00 held", "Ni -1.23 -3.54 3.00 held", "Ni -4.89 0.01 5.05", "Ni -3.64 -0.74 7.09", "Ni 0.00 -2.83 1.00 held", "Ni -3.68 -3.54 3.00 held", "Ni -2.45 -0.00 5.01", "Ni -1.20 -0.65 7.04", "Ni -1.23 -0.71 1.00 held", "Ni 0.00 -1.41 3.00 held", "Ni -3.69 -2.12 5.02", "Ni -2.52 -2.87 7.01", "Ni -3.68 -0.71 1.00 held", "Ni -2.45 -1.41 3.00 held", "Ni -1.22 -2.12 5.00", "Ni -4.91 -2.84 7.13", "C -1.25 -2.14 8.25", "C -2.40 -1.47 8.54", "C -3.03 -1.08 9.85", "C -2.02 -0.49 10.84", "C -2.67 -0.13 12.17", "C -1.69 0.45 13.19", "C -2.35 0.80 14.53", "C -1.38 1.37 15.56", "C -2.05 1.72 16.89", "C -1.07 2.27 17.93", "H -3.86 -0.36 9.68", "H -3.51 -1.99 10.28", "H -1.21 -1.22 11.00", "H -1.55 0.40 10.39", "H -3.16 -1.03 12.60", "H -3.49 0.60 12.00", "H -1.21 1.36 12.77", "H -0.87 -0.27 13.37", "H -3.17 1.53 14.35", "H -2.84 -0.10 14.94", "H -0.57 0.64 15.74", "H -0.89 2.27 15.15", "H -2.86 2.45 16.71", "H -2.54 0.81 17.30", "H -0.28 1.54 18.16", "H -1.57 2.54 18.87", "H -0.56 3.18 17.55"]}, "run_times": ["rev-vdW-DF2 relaxation of a molecule in VASP, with the learned potential PET-MAD-S choosing the steps (28 atoms): 249 s on 32 vCPUs (AMD EPYC).", "single points of a molecule in VASP, in rev-vdW-DF2, optB88-vdW, BEEF-vdW (28 atoms): 320 s on 32 vCPUs (AMD EPYC).", "single points of a molecule in VASP, in r²SCAN+rVV10 (28 atoms): 280 s on 32 vCPUs (AMD EPYC).", "rev-vdW-DF2 relaxation of a molecule in VASP, with the learned potential PET-MAD-S choosing the steps (2 atoms): 160 s on 8 vCPUs (AMD EPYC).", "single points of a molecule in VASP, in rev-vdW-DF2, optB88-vdW, BEEF-vdW (2 atoms): 206 s on 8 vCPUs (AMD EPYC).", "single points of a molecule in VASP, in r²SCAN+rVV10 (2 atoms): 183 s on 8 vCPUs (AMD EPYC).", "search over packings with the learned potential PET-MAD-S and D3 (82 atoms): 506 s on 32 vCPUs (AMD EPYC).", "rev-vdW-DF2 relaxation in VASP, with the learned potential PET-MAD-S choosing the steps, 3 runs (82 atoms): 3,555 to 5,749 s each on 32 vCPUs (AMD EPYC, Intel Xeon).", "rev-vdW-DF2 relaxation in VASP, with the learned potential PET-MAD-S choosing the steps, 13 runs (16 to 47 atoms): 904 to 8,499 s each on 16 vCPUs (AMD EPYC).", "single points in VASP, in rev-vdW-DF2, optB88-vdW, BEEF-vdW, with spin, 8 runs (16 to 82 atoms): 1,719 to 9,877 s each on 32 vCPUs (AMD EPYC, Intel Xeon).", "single points in VASP, in r²SCAN+rVV10, with spin, 6 runs (16 to 82 atoms): 6,708 to 18,837 s each on 32 vCPUs (AMD EPYC, Intel Xeon).", "search over packings with the learned potential PET-MAD-S and D3, 2 runs (43 to 47 atoms): 196 to 286 s each on 16 vCPUs (AMD EPYC)."]}